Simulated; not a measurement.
{"property": "binding of a point defect to a dislocation", "host": "Pt", "host_structure": "fcc", "dislocation": "1/2⟨110⟩ 60° dislocation", "burgers_vector": "1/2⟨110⟩, 2.77 Å long", "line": "⟨110⟩", "glide_plane": "{111}", "defect": "Nb in place of Pt", "series": ["Substitutes for Pt, and its vacancy, at the 1/2⟨110⟩ 60° dislocation in Pt, by defect", "Nb in place of Pt at the dislocations of Pt, by dislocation", "Substitutional Nb at the 1/2⟨110⟩ 60° dislocation in fcc elements, by host"], "definition": "The defect's energy in the perfect crystal less that at its best place found at the core, each over the same cell without it, so that a positive value means attraction. The defect is defined by the atoms added and removed, and may take any shape.", "cell": "A periodic cell of 630 atoms, 8.3 Å long along the line, has two straight dislocations of opposite sign. Each lies 22 Å from the nearest other, and the cell was strained to cancel its mean normal stresses across the line, which leaves shear stresses of up to 0.9 GPa. Like dislocations repeat every 42 Å on a glide plane, which makes a split or spread core narrower than a lone one. One dislocation takes the defect.", "method": "Plane-wave PAW DFT in our DFT code, at 0 K, with no vibrations or spin–orbit coupling. Every run has a cutoff of 330 eV (the middle of its fade, and below the program's default for many elements), with our DFT code's larger frozen core for Pt, and Gaussian smearing of 0.25 eV. PBEsol relaxed the structures, at its own lattice. The values in r²SCAN and RPBE are single points on those, scaled to each one's own volume. Each supercell's energy follows our DFT code's search for lower electronic states, magnetic ones included. The reference is a perfect supercell of 243 atoms with the same length along the line. Forces are under 0.02 eV/Å, with the atoms over 11 Å across the line from the defect held, on a 1×1×2 k-mesh that is shifted by a quarter step. Half-shifted meshes of 2×2×8 and 3×3×8 in the two cells, run from the same moments with no new search, change PBEsol's binding by -0.03 eV, which is added to each method's value. They also decide between places within 0.08 eV.", "search": "At the core the learned potential PET-MAD made 37 relaxations, from unlike sites and from random leaps. DFT relaxed 6 structures: the lowest of those and some sites picked for their strain or bonding. The perfect crystal was searched likewise, with 1 in DFT.", "known_errors": "This kind of calculation narrowly missed its check against measurements. r²SCAN gave 9 of 13 bindings within a factor of 1.5 (median error 18%), while H in Al, N in Fe, O in Ta and Ag in Al were 36 to 70% too weak. Differences between like cases had 13 of 16 signs right, but a median error of 53%, where 50% was allowed. That covers only the hosts Al, Fe, Ni, Cu, Ag, Ta and W. In a test with embedded-atom potentials, this cell bound a vacancy 15% more strongly in Al and 26% more strongly in Cu than a cell over twice as wide. In 5 DFT repeats, a line at least half as long again changed the binding by 0.015 eV (3%) on average. In 11 random cases, a search twice as wide and from another seed changed none by over 0.03 eV (3%). On nine bindings in Al, Cu, Mo and W, eight of them in smaller cells, r²SCAN in VASP differed by 0.012 eV (2%) on average, and by at most 0.035 eV (9%). On 27 in Al, Nb and Ta it differed by 0.029 eV (4%) on average, and most for Fe, whose moments differed too: by 0.12 eV (14%) in Ta, and by 0.23 eV in Nb, where our DFT code found no binding. In 58 tests of r²SCAN, PBEsol and RPBE on small cells, these settings gave forces within 0.5% of those at 600 eV with the default cores.", "binding_energy_eV": {"PBEsol": 0.11, "r²SCAN": 0.08, "RPBE": 0.07}, "agreement": "All find attraction. They span 0.04 eV, or 46% of their mean size.", "by_place": {"about": "PBEsol's binding at each unlike place that it relaxed, on the relaxations' mesh, plus the finer meshes' change of the best place's binding. So the other rows can be 0.1 eV off.", "columns": ["x from the core's middle (Å)", "y", "the clean site's volume (% over the crystal's)", "nearest atoms", "binding (eV)"], "rows": [[-2.6, 4.0, 2.7, "12 Pt at 2.68–2.90 Å", 0.11], [0.9, 1.9, 7.7, "12 Pt at 2.66–3.00 Å", -0.01], [-7.7, -11.7, -0.2, "12 Pt at 2.72–2.77 Å", -0.04, "between the dislocations"], [1.8, -5.0, -1.1, "12 Pt at 2.69–2.77 Å", -0.07], [2.6, -0.2, -0.4, "12 Pt at 2.61–2.88 Å", -0.35], [-2.1, -0.3, -1.8, "12 Pt at 2.61–3.10 Å", -0.39]]}, "structures_in_PBEsol": {"about": "Of the main states. Atoms are given in Å from the guest, with z along the line, and at the core y normal to {111}. The crystal's nearest neighbours are 2.77 Å apart. A Löwdin charge depends on its basis, and suits only a comparison of the two places.", "clean_core": {"atoms_unlike_the_crystal's_by_common_neighbour_analysis_in_2.77_ang_of_line": {"hcp": 4, "other": 3}}, "at_the_core": {"ang_from_the_core's_middle": 4.8, "side": "away from the extra half-plane (stretched)", "clean_site's_Voronoi_volume_percent_over_the_crystal's": 2.7, "nearest_atoms": "12 Pt at 2.68–2.90 Å", "ang_off_its_site": 0.07, "host_atoms_that_moved_over_0.3_bonds": 0, "Lowdin_charge_e": 0.26, "moment_added_to_the_cell_muB": 0.0, "atoms": ["Nb 0.00 0.00 0.00", "Pt 0.94 -2.15 1.30", "Pt 0.01 0.03 2.72", "Pt -1.71 -2.12 -0.05", "Pt -0.80 2.26 -1.32", "Pt 0.90 -2.14 -1.46", "Pt 0.02 0.05 -2.75", "Pt 1.63 2.23 0.12", "Pt -0.81 2.26 1.43", "Pt -2.44 0.10 -1.38", "Pt -2.46 0.10 1.36", "Pt 2.50 0.05 -1.31", "Pt 2.52 0.05 1.44", "Pt 1.68 2.26 -2.65", "Pt -1.76 -2.13 2.72", "Pt -1.75 -2.13 -2.83", "Pt 1.66 2.25 2.91", "Pt -3.30 2.35 0.05", "Pt 3.54 -2.10 -0.03"]}, "in_the_perfect_crystal": {"nearest_atoms": "12 Pt at 2.74–2.75 Å", "ang_off_its_site": 0.01, "host_atoms_that_moved_over_0.3_bonds": 0, "Lowdin_charge_e": 0.22, "moment_added_to_the_cell_muB": 0.0, "atoms": ["Nb 0.00 0.00 0.00", "Pt 0.00 0.00 -2.74", "Pt 0.00 0.00 2.74", "Pt -1.58 -2.24 0.00", "Pt 1.58 2.24 0.00", "Pt 2.38 0.00 -1.37", "Pt -2.37 0.00 1.37", "Pt 0.79 -2.24 -1.37", "Pt -0.79 2.24 1.37", "Pt -0.79 2.24 -1.37", "Pt -2.38 0.00 -1.37", "Pt 0.79 -2.24 1.37", "Pt 2.38 0.00 1.37", "Pt 1.60 2.27 -2.78", "Pt -1.60 -2.27 -2.78", "Pt -3.21 2.27 0.00", "Pt -1.60 -2.27 2.78", "Pt 3.21 -2.27 0.00", "Pt 1.61 2.27 2.78"]}}, "run_times": ["PBEsol relaxation of the host alone in the dipole's cell, with a search for lower electronic states, in our DFT code (630 atoms): 167 s on one H200.", "a search of a defect's sites and shapes, with the learned potential PET-MAD, 2 runs (243 to 630 atoms): 127 to 157 s each on 16 vCPUs (AMD EPYC).", "PBEsol relaxation of the defect in the dipole's cell, with a search for lower electronic states, in our DFT code, 6 runs (630 atoms): 160 to 222 s each on one H100.", "PBEsol single point of the host alone in the dipole's cell, on a finer mesh, in our DFT code (630 atoms): 90 s on one H200.", "PBEsol single point of the defect in the dipole's cell, on a finer mesh, in our DFT code (630 atoms): 117 s on one H100.", "r²SCAN single point of the defect in the dipole's cell, with a search for lower electronic states, in our DFT code (630 atoms): 270 s on one H100.", "r²SCAN single point of the host alone in the dipole's cell, with a search for lower electronic states, in our DFT code (630 atoms): 267 s on one H100.", "RPBE single point of the defect in the dipole's cell, with a search for lower electronic states, in our DFT code (630 atoms): 144 s on one H100.", "RPBE single point of the host alone in the dipole's cell, with a search for lower electronic states, in our DFT code (630 atoms): 136 s on one H100.", "PBEsol relaxation of the host alone in the perfect supercell, with a search for lower electronic states, in our DFT code (243 atoms): 576 s on 16 vCPUs (AMD EPYC).", "PBEsol relaxation of the defect in the perfect supercell, with a search for lower electronic states, in our DFT code (243 atoms): 33 s on one H100.", "PBEsol single point of the host alone in the perfect supercell, on a finer mesh, in our DFT code (243 atoms): 25 s on one H200.", "PBEsol single point of the defect in the perfect supercell, on a finer mesh, in our DFT code (243 atoms): 26 s on one H100.", "r²SCAN single point of the defect in the perfect supercell, with a search for lower electronic states, in our DFT code (243 atoms): 40 s on one H100.", "r²SCAN single point of the host alone in the perfect supercell, with a search for lower electronic states, in our DFT code (243 atoms): 1,167 s on 16 vCPUs (AMD EPYC).", "RPBE single point of the defect in the perfect supercell, with a search for lower electronic states, in our DFT code (243 atoms): 24 s on one H100.", "RPBE single point of the host alone in the perfect supercell, with a search for lower electronic states, in our DFT code (243 atoms): 668 s on 16 vCPUs (AMD EPYC)."]}